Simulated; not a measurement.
{"series": "Reactions with SiH2Cl2 in the gas: addition, by its Si–Cl, at a precursor's (CH3)3CN", "what_changes": "the precursor, which may be a fragment of one or the product of its earlier exchanges, and may never have been made", "about": "These values are gathered from the members' own records, and the series may have further members that aren't given here. A pair of members is compared in the methods that have both. The methods disagree on it if two put it in opposite orders, each by more than any stated margin, and it's otherwise too close to tell if one is within that margin. Signs are counted likewise. A percentage is null where the mean size is within the margin. Agreement between methods doesn't show that they're right.", "quantities": [{"quantity": "the reaction's enthalpy at 298 K, in kJ/mol", "methods_and_checks": ["Single points in def2-TZVPD in PySCF, on ωB97X-D3(BJ) structures (or in a few cases ωB97X-V's) that the learned potential OrbMol-v2 proposed, with harmonic thermal terms. Each is one reaction of free molecules in the gas, which was listed by rule, and the pair may react faster in another way. Against measurements on small molecules, ωB97M-V missed three of our five marks. Its reaction enthalpies are off by 7 kJ/mol on average (8%) in 27 cases with no transition metal, which passed, and by 20 (24%) in 14 with one, which missed. Its 16 rates of abstraction are off threefold on average, which passed. Its 12 other rates are off twentyfold, and their changes between like cases by 106%, which missed. The worst are its only two of transition metals: Ti(NMe2)4 with NH3 is ten million times too slow, for no known reason, and Fe(CO)4 with H2, which changes spin, 20,000 times too fast. Its 20 activation energies are off by 7 kJ/mol (42%), which missed. In that order CCSD(T), which lacks that Ti case, is off by 6%, 16%, elevenfold, eightfold and 21%. Four more cases have no calculated rate. Nearly all the rates are of silanes and germanes, and none is of Mo, W, Ru, Rh or Ir, nor of an exchange between centres, a silylation, an addition to an oxo or a transfer of O."], "members": [{"member": "Mo((CH3)3CN)2(N(CH3)2)2 + SiH2Cl2 → Mo(SiH2ClNC(CH3)3)((CH3)3CN)(N(CH3)2)2Cl", "ωB97M-V": -53.1, "PW6B95-D3(BJ)": -63.0, "PBE0-D3(BJ)": -51.4, "r²SCAN-D4": -55.2}, {"member": "Mo((CH3)3CN)2Cl2 + SiH2Cl2 → Mo(SiH2ClNC(CH3)3)((CH3)3CN)Cl3", "note": "Its own record has doubts.", "ωB97M-V": -35.7, "PW6B95-D3(BJ)": -42.2, "PBE0-D3(BJ)": -37.3, "r²SCAN-D4": -34.2}, {"member": "Nb((CH3)3CN)(N(CH3)2)3 + SiH2Cl2 → Nb(SiH2ClNC(CH3)3)(N(CH3)2)3Cl", "note": "Its own record has doubts.", "ωB97M-V": -85.9, "PW6B95-D3(BJ)": -90.2, "PBE0-D3(BJ)": -85.6, "r²SCAN-D4": -86.2}, {"member": "Ta((CH3)3CN)(N(CH3)2)3 + SiH2Cl2 → Ta(SiH2ClNC(CH3)3)(N(CH3)2)3Cl", "note": "Its own record has doubts.", "ωB97M-V": -111.5, "PW6B95-D3(BJ)": -114.6, "PBE0-D3(BJ)": -106.6, "r²SCAN-D4": -108.2}, {"member": "W((CH3)3CN)2(N(CH3)2)2 + SiH2Cl2 → W(SiH2ClNC(CH3)3)((CH3)3CN)(N(CH3)2)2Cl", "note": "Its own record has doubts.", "ωB97M-V": -64.5, "PW6B95-D3(BJ)": -73.6, "PBE0-D3(BJ)": -62.7, "r²SCAN-D4": -61.8}], "agreement": {"margin": 4.0, "all methods": {"on_each_member's_sign": {"agree": 5, "disagree": 0}, "on_each_pair's_order": {"agree": 10, "disagree": 0}}, "PW6B95-D3(BJ) against ωB97M-V": {"on_each_member's_sign": {"agree": 5, "disagree": 0}, "on_each_pair's_order": {"agree": 10, "disagree": 0}, "mean_difference": -6.58, "mean_absolute_difference_as_percent_of_the_mean_size": 9.4, "mean_absolute_difference_in_changes_between_members_as_percent_of_their_mean_size": 10.0}, "PBE0-D3(BJ) against ωB97M-V": {"on_each_member's_sign": {"agree": 5, "disagree": 0}, "on_each_pair's_order": {"agree": 10, "disagree": 0}, "mean_difference": 1.42, "mean_absolute_difference_as_percent_of_the_mean_size": 2.9, "mean_absolute_difference_in_changes_between_members_as_percent_of_their_mean_size": 7.9}, "r²SCAN-D4 against ωB97M-V": {"on_each_member's_sign": {"agree": 5, "disagree": 0}, "on_each_pair's_order": {"agree": 10, "disagree": 0}, "mean_difference": 1.02, "mean_absolute_difference_as_percent_of_the_mean_size": 2.8, "mean_absolute_difference_in_changes_between_members_as_percent_of_their_mean_size": 7.5}}}, {"quantity": "the enthalpy of the fastest path's highest saddle over the free reactants at 298 K, in kJ/mol", "methods_and_checks": ["Single points in def2-TZVPD in PySCF, on ωB97X-D3(BJ) structures (or in a few cases ωB97X-V's) that the learned potential OrbMol-v2 proposed, with harmonic thermal terms. Each is one reaction of free molecules in the gas, which was listed by rule, and the pair may react faster in another way. Against measurements on small molecules, ωB97M-V missed three of our five marks. Its reaction enthalpies are off by 7 kJ/mol on average (8%) in 27 cases with no transition metal, which passed, and by 20 (24%) in 14 with one, which missed. Its 16 rates of abstraction are off threefold on average, which passed. Its 12 other rates are off twentyfold, and their changes between like cases by 106%, which missed. The worst are its only two of transition metals: Ti(NMe2)4 with NH3 is ten million times too slow, for no known reason, and Fe(CO)4 with H2, which changes spin, 20,000 times too fast. Its 20 activation energies are off by 7 kJ/mol (42%), which missed. In that order CCSD(T), which lacks that Ti case, is off by 6%, 16%, elevenfold, eightfold and 21%. Four more cases have no calculated rate. Nearly all the rates are of silanes and germanes, and none is of Mo, W, Ru, Rh or Ir, nor of an exchange between centres, a silylation, an addition to an oxo or a transfer of O."], "members": [{"member": "Mo((CH3)3CN)2Cl2 + SiH2Cl2 → Mo(SiH2ClNC(CH3)3)((CH3)3CN)Cl3", "note": "Its own record has doubts.", "ωB97M-V": 60.4, "PW6B95-D3(BJ)": 51.4, "PBE0-D3(BJ)": 54.9, "r²SCAN-D4": 59.4}, {"member": "Nb((CH3)3CN)(N(CH3)2)3 + SiH2Cl2 → Nb(SiH2ClNC(CH3)3)(N(CH3)2)3Cl", "note": "Its own record has doubts.", "ωB97M-V": -10.4, "PW6B95-D3(BJ)": -20.9, "PBE0-D3(BJ)": -13.7, "r²SCAN-D4": -11.8}, {"member": "Ta((CH3)3CN)(N(CH3)2)3 + SiH2Cl2 → Ta(SiH2ClNC(CH3)3)(N(CH3)2)3Cl", "note": "Its own record has doubts.", "ωB97M-V": -6.2, "PW6B95-D3(BJ)": -9.9, "PBE0-D3(BJ)": -6.3, "r²SCAN-D4": -2.8}, {"member": "W((CH3)3CN)2(N(CH3)2)2 + SiH2Cl2 → W(SiH2ClNC(CH3)3)((CH3)3CN)(N(CH3)2)2Cl", "note": "Its own record has doubts.", "ωB97M-V": 21.4, "PW6B95-D3(BJ)": 8.9, "PBE0-D3(BJ)": 22.1, "r²SCAN-D4": 25.0}], "agreement": {"margin": 4.0, "all methods": {"on_each_member's_sign": {"agree": 3, "disagree": 0, "too_close_to_tell": 1}, "on_each_pair's_order": {"agree": 6, "disagree": 0}}, "PW6B95-D3(BJ) against ωB97M-V": {"on_each_member's_sign": {"agree": 4, "disagree": 0}, "on_each_pair's_order": {"agree": 6, "disagree": 0}, "mean_difference": -8.92, "mean_absolute_difference_as_percent_of_the_mean_size": 36.3, "mean_absolute_difference_in_changes_between_members_as_percent_of_their_mean_size": 11.6}, "PBE0-D3(BJ) against ωB97M-V": {"on_each_member's_sign": {"agree": 4, "disagree": 0}, "on_each_pair's_order": {"agree": 6, "disagree": 0}, "mean_difference": -2.05, "mean_absolute_difference_as_percent_of_the_mean_size": 9.8, "mean_absolute_difference_in_changes_between_members_as_percent_of_their_mean_size": 9.1}, "r²SCAN-D4 against ωB97M-V": {"on_each_member's_sign": {"agree": 3, "disagree": 0, "too_close_to_tell": 1}, "on_each_pair's_order": {"agree": 6, "disagree": 0}, "mean_difference": 1.15, "mean_absolute_difference_as_percent_of_the_mean_size": 9.6, "mean_absolute_difference_in_changes_between_members_as_percent_of_their_mean_size": 8.1}}}]}